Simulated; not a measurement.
{"film": "amorphous Al–Sn–Zn oxide (Al:Sn:Zn = 1:2:4)", "defect": "an oxygen vacancy", "series": "Oxygen vacancies in amorphous Al–Sn–Zn oxide (Al:Sn:Zn = 1:2:4), from site to site", "method": "Plane-wave PAW DFT in our DFT code, at the one k-point (¼, ¼, ¼) and at the film's own fixed lattice. r²SCAN found the structures, with the middle of a smooth cutoff at 330 eV in the searches and then at 540 eV. HSE06, DD-PBE0 and HISS are single points at those structures, at 510 eV. DD-PBE0 has 1/ε∞ = 0.287 of exact exchange, by the film's calculated ε∞, and HISS is a double range-separated hybrid. An even number of electrons was relaxed without spin, and then tested for a lower magnetic state in r²SCAN, but in the hybrids only at saddles with a narrow gap. \"HSE06, relaxed\" is no single point, but has each structure converged again in HSE06. At each charge DFT relaxed starting structures about the site, and for a full shell that stayed there a learned potential proposed more. The lowest form at the site was taken, which needn't be the lowest in the cell. Where hops were searched, it then settled, step by step, into any lower minimum that it reaches with its electrons kept, either over less than 0.2 eV or, if that minimum is no hop away, by a way no higher than its lowest hop. Values are for the settled form unless they say otherwise. A vacancy lies at that O site of the perfect film which is left over when all O are matched to those by the least movement, so it can move while trapped electrons stay on some of the same metals. An ionised one often settles at another site, and its main level then includes that move. Annealing, which wasn't done, would let an ionised one find lower sites and the glass close up further about it, and so raise its levels. Where no other start held two electrons, some moved metals or an O by 1 to 3 Å to make room for them, and how fast such a form arises is unknown. A hop moves an O or H by over 1.5 Å to another site, or changes what an H is bonded to. It keeps any trapped electrons at every minimum and saddle on its way, and in r²SCAN has a barrier back of at least 0.15 eV. Its barrier is r²SCAN's highest saddle over the start, with no zero-point energy or correction for images. Where it has several, those within 0.1 eV of that one were tested too, and some lower ones, as where its prefactor is large. Its rate adds the waiting time over any of them that lengthens the wait by a quarter or more in some method. An untested one may still be the slowest. A rate is along that one way, and counts no time in any minimum but the start. A hop's end may fall further. A single hop may be undone, so these aren't the activation energies of diffusion. Climbing-image nudged elastic bands (NEBs) ran towards the likeliest neighbouring minima. A saddle was sought at each hump, and any that converged was relaxed down both sides, until saddles, or NEBs with no hump, joined the two ends, or a few rounds had run. The lowest hops found are given, with each sort of end in turn. Rates are from harmonic transition-state theory with quantum modes and no thermal expansion, times Skodje and Truhlar's tunnelling factor for a parabolic barrier. A prefactor is one saddle's rate divided by exp(−barrier/kT), so it includes the zero-point energy, which the barrier leaves out. Every method's rate has r²SCAN's prefactor, in which any other mode within 15 cm⁻¹ of zero counts as 15. The modes are the whole cell's, at the lower cutoff. Structures and charges are r²SCAN's. A metal counts as bonded to O and to H within 2.35 and 2.2 Å for Al, 2.6 and 2.35 Å for Sn and 2.5 and 2.25 Å for Zn. A bond to O is broken or made if it passes that by 0.15 Å on both sides. Coordinates are in Å from the O, the vacant site, the H or the middle of two H.", "film's_making": "The film is modelled by 6 cubic and periodic cells of 165 atoms, with no surface and no hydrogen of their own. They're fully oxidised (Al at +3, Sn at +4, Zn at +2), so no cation dopes them, and they have no carriers. A learned potential cooled each from a melt, at 30 K/ps from 1,900 to 700 K, at no pressure. Its cations began mixed at random, and cells so small can't show whether they would separate. r²SCAN relaxed the cells to zero pressure, though a cube keeps a shear stress, mostly of 1 to 2 GPa, and aged them: it put a vacancy (neutral, and +2) or a proton at each O, or a hydride beside each metal atom, relaxed, undid that and relaxed again, and kept forms that were over 0.04 eV lower with no O–O or metal–metal bond. A wider search can still find lower ones. A sputtered or ALD film isn't made so, and its structure may differ.", "known_errors": "A random sample of defects was repeated, across some tens of amorphous oxides of In or Sn with various other cations. At the same structures, 55 r²SCAN barriers differed in VASP by 0.04 eV (root mean square; 5% of their mean). Against the RPA at the same structures, 227 barriers differed by 14% of their mean in r²SCAN, 8% in HSE06, 7% in DD-PBE0 and 18% in HISS (root mean squares). On average r²SCAN's were 7% lower, and HISS's 7% higher. The following tests are of the same methods in amorphous In–Ga–Zn oxides, and not in this film. At 34 sites r²SCAN's search was repeated with twice the effort and another seed. Of their 50 lowest barriers, 37 stayed within 0.05 eV. The rest moved by a median of 24%, and three several-fold, mostly as the defect began in another form. At the full cutoff and with opposite finite differences, 12 hops' r²SCAN prefactors moved by 0.08 of a decade (root mean square; 20%), but the harmonic approximation itself wasn't tested. Converged again in cells eight times as large, in r²SCAN at the lower cutoff, 61 barriers moved by 0.10 eV (root mean square; 12% of their mean), and most where the defect rearranges the film widely. Nine more had saddles whose filled level lay over r²SCAN's conduction edge or within 0.3 eV of it, and at least four of those ionised. Even with their electrons kept at the defect, the nine fell by 25% on average (17% in HSE06 at those structures), and two by over 75%. ", "lab_check": "Nothing that this method gives for defects in this film has been checked against measurements. Against six measured amorphous oxides with Sn or Mg, HSE06's gaps were on average 31% too narrow, and HISS's and DD-PBE0's 12 and 15% off (root mean squares). What follows is of the same method in oxides of In, Ga and Zn alone. We found no measured barrier or rate that is known to be this defect's, so these values are unchecked. Models of films' anneals and transistors' drift that were built on like calculations have missed their tests against measurements.", "cell": {"atoms": "Al10 Sn20 Zn40 O95", "side_Å": 12.59, "film's_density_g/cm³": 5.56}, "site": "cell 4, site 122 (SnZn3), an O that was chosen at random, apart from its cell's others, but its defect then led to a lower form of the cell, in which it needn't be a typical one", "charges": [{"charge": "+2", "start": {"vacant_O_site_in_the_perfect_film": {"its_metals_(and_how_many_O_each_has)": "Zn at 1.94 Å (5 O), Zn at 1.94 Å (4 O), Sn at 2.05 Å (6 O), Zn at 2.28 Å (6 O)", "Bader_charge_e": -1.29, "electron's_potential_energy_over_the_mean_at_O_eV": 0.46}}, "search": "13 relaxations at neighbouring places, 23 NEBs and 23 saddles", "hops": [{"hop": "the vacancy moves", "saddles_on_the_way": 2, "at_the_highest": "a rearrangement on the way", "film's_change": {"furthest_move": "O by 1.78 Å", "move_over_0.5_Å": "1 O and 3 Zn", "bonds_broken": "4 Zn–O", "bonds_made": "3 Zn–O"}, "saddle": {"its_unstable_mode_moves_most": "O", "moving_O's_metals": "Sn at 1.97 Å (5 O), Zn at 2.01 Å (5 O), Zn at 2.07 Å (4 O)", "atoms_within_3.5_Å_of_the_moving_O_xyz": "O 0.00 0.00 0.00; Sn -0.42 -1.55 1.15; Zn 1.12 0.34 -1.63; Zn -1.37 1.51 -0.36; O -0.31 1.98 -1.87; O 2.03 -1.41 -1.27; O -1.12 -0.28 2.53; Zn 1.45 1.00 2.24; O -2.77 0.22 -1.13; Zn -1.63 -0.84 -2.42; O -0.01 -3.11 -0.23; O 1.33 2.71 1.08; O -1.81 2.33 1.33; O -2.33 -2.27 0.88; O 2.77 1.43 -1.49; Al -2.39 0.95 2.33", "imaginary_wavenumber_cm⁻¹": 92}, "end": {"metals_about_the_emptied_site": "SnZn3"}, "end_over_the_start_eV": {"r²SCAN": 0.07, "HSE06": 0.03, "DD-PBE0": 0.03, "HISS": 0.01, "HSE06, relaxed": 0.03}, "barrier_eV": {"r²SCAN": 0.22, "HSE06": 0.24, "DD-PBE0": 0.26, "HISS": 0.29, "HSE06, relaxed": 0.24}, "barrier's_range_across_methods": {"eV": 0.07, "percent_of_their_mean": 28}, "zero-point_change_eV": -0.01, "rates": {"100 °C": {"prefactor_THz": 2.1, "log10_of_the_rate_per_second": {"r²SCAN": 9.4, "HSE06": 9.1, "DD-PBE0": 8.9, "HISS": 8.4, "HSE06, relaxed": 9.1}, "range_in_decades": 0.9}, "250 °C": {"prefactor_THz": 2.1, "log10_of_the_rate_per_second": {"r²SCAN": 10.2, "HSE06": 10.0, "DD-PBE0": 9.8, "HISS": 9.5, "HSE06, relaxed": 10.0}, "range_in_decades": 0.7}, "400 °C": {"prefactor_THz": 2.0, "log10_of_the_rate_per_second": {"r²SCAN": 10.7, "HSE06": 10.5, "DD-PBE0": 10.4, "HISS": 10.2, "HSE06, relaxed": 10.5}, "range_in_decades": 0.5}}}, {"hop": "the vacancy moves", "saddles_on_the_way": 1, "film's_change": {"furthest_move": "O by 2.58 Å", "move_over_0.5_Å": "1 O and 2 Zn", "bonds_broken": "4 Zn–O", "bonds_made": "1 Sn–O and 4 Zn–O"}, "saddle": {"its_unstable_mode_moves_most": "O", "moving_O's_metals": "Zn at 1.85 Å (4 O), Zn at 1.88 Å (4 O), Zn at 2.29 Å (6 O), Zn at 2.31 Å (5 O)", "atoms_within_3.5_Å_of_the_moving_O_xyz": "O 0.00 0.00 0.00; Zn 0.08 0.05 -1.85; Zn -1.63 0.80 0.51; Zn -0.51 -1.92 1.14; Zn 1.81 0.19 1.44; O 0.59 -0.87 2.63; O -1.97 -0.61 1.98; O 0.93 -2.87 0.11; O 2.98 -0.56 -0.07; O -1.64 2.49 -0.76; O 1.60 -0.91 -2.49; Zn -0.35 3.19 0.67; O -0.46 2.19 2.43; Sn 2.38 -2.19 -1.13", "imaginary_wavenumber_cm⁻¹": 54}, "end": {"metals_about_the_emptied_site": "Zn4"}, "end_over_the_start_eV": {"r²SCAN": -0.17, "HSE06": -0.24, "DD-PBE0": -0.28, "HISS": -0.39, "HSE06, relaxed": -0.24}, "barrier_eV": {"r²SCAN": 0.38, "HSE06": 0.34, "DD-PBE0": 0.33, "HISS": 0.28, "HSE06, relaxed": 0.35}, "barrier's_range_across_methods": {"eV": 0.11, "percent_of_their_mean": 32}, "zero-point_change_eV": 0.0, "rates": {"100 °C": {"prefactor_THz": 12.0, "log10_of_the_rate_per_second": {"r²SCAN": 7.9, "HSE06": 8.5, "DD-PBE0": 8.6, "HISS": 9.3, "HSE06, relaxed": 8.4}, "range_in_decades": 1.4}, "250 °C": {"prefactor_THz": 13.0, "log10_of_the_rate_per_second": {"r²SCAN": 9.4, "HSE06": 9.8, "DD-PBE0": 9.9, "HISS": 10.4, "HSE06, relaxed": 9.8}, "range_in_decades": 1.0}, "400 °C": {"prefactor_THz": 13.0, "log10_of_the_rate_per_second": {"r²SCAN": 10.2, "HSE06": 10.6, "DD-PBE0": 10.7, "HISS": 11.0, "HSE06, relaxed": 10.5}, "range_in_decades": 0.8}}}, {"hop": "the vacancy moves", "saddles_on_the_way": 1, "film's_change": {"furthest_move": "O by 2.36 Å", "move_over_0.5_Å": "2 O and 3 Zn", "bonds_broken": "1 Al–O, 2 Sn–O and 3 Zn–O", "bonds_made": "2 Sn–O and 3 Zn–O"}, "saddle": {"its_unstable_mode_moves_most": "O", "moving_O's_metals": "Zn at 1.84 Å (4 O), Zn at 1.96 Å (5 O), Sn at 2.52 Å (6 O)", "atoms_within_3.5_Å_of_the_moving_O_xyz": "O 0.00 0.00 0.00; Zn 0.39 1.57 -0.87; Zn 1.30 -1.44 0.23; Al -1.88 0.86 1.17; Sn -1.53 -1.04 -1.71; O -2.48 0.20 -0.46; O -0.70 -2.41 -0.54; O -1.18 2.53 0.34; O 2.42 -0.10 1.50; Sn 1.14 0.83 2.68; O -0.70 1.52 2.55; O 2.41 1.91 -1.04; O -2.32 -0.52 2.35; Zn -1.07 -2.98 1.32"}, "end": {"metals_about_the_emptied_site": "AlSnZn2"}, "end_over_the_start_eV": {"r²SCAN": -0.13, "HSE06": -0.1, "DD-PBE0": -0.11, "HISS": -0.14, "HSE06, relaxed": -0.1}, "barrier_eV": {"r²SCAN": 0.88, "HSE06": 1.01, "DD-PBE0": 1.04, "HISS": 1.11, "HSE06, relaxed": 1.01}, "barrier's_range_across_methods": {"eV": 0.23, "percent_of_their_mean": 23}, "notes": ["It has no rates, as the start or the saddle has another imaginary mode, or the saddle none."]}]}, {"charge": "0", "start": {"vacant_O_site_in_the_perfect_film": {"its_metals_(and_how_many_O_each_has)": "Zn at 1.94 Å (5 O), Zn at 1.94 Å (4 O), Sn at 2.05 Å (6 O), Zn at 2.28 Å (6 O)", "Bader_charge_e": -1.29, "electron's_potential_energy_over_the_mean_at_O_eV": 0.46}, "trapped_electrons": {"of_the_highest_filled_level": "Zn with 4 O has 15% (and gains 0.41 e), Sn with 5 O has 12% (and gains 0.51 e), Zn with 4 O has 10% (and gains 0.25 e)", "closest_of_those_metals": "Zn–Zn at 2.43 Å, against 2.67 in the perfect film"}}, "search": "14 relaxations at neighbouring places, 18 NEBs and 23 saddles", "ionising": "It can give electrons to the conduction band. In r²SCAN the lowest such way found has its top 0.17 eV over the start. That is only an upper bound, and has no rate, since the band lies well over its true edge at this k-point. That way is lower than any hop that was found at this charge, so in r²SCAN it would probably ionise first.", "hops": [{"hop": "the vacancy moves", "saddles_on_the_way": 2, "at_the_highest": "a rearrangement on the way", "film's_change": {"furthest_move": "O by 1.83 Å", "move_over_0.5_Å": "4 O and 2 Zn", "bonds_broken": "1 Sn–O and 4 Zn–O", "bonds_made": "1 Sn–O and 3 Zn–O"}, "saddle": {"its_unstable_mode_moves_most": "O", "moving_O's_metals": "Zn at 1.99 Å (5 O), Zn at 1.99 Å (4 O), Zn at 2.09 Å (4 O), Sn at 2.29 Å (5 O)", "atoms_within_3.5_Å_of_the_moving_O_xyz": "O 0.00 0.00 0.00; Zn -1.20 0.41 1.53; Zn -0.12 -1.98 -0.18; Zn -0.57 1.70 -1.07; Sn 2.05 0.30 -0.96; O 0.97 -1.04 -2.28; O 1.03 1.66 -2.23; O -3.09 -0.35 0.59; O 0.07 1.66 2.70; O -0.30 3.23 0.16; O 2.51 2.06 0.06; O 1.90 -1.06 2.48; O -1.52 0.83 -2.90; O -1.44 -1.11 2.86; Zn 1.27 2.80 1.52", "imaginary_wavenumber_cm⁻¹": 125}, "end": {"trapped_electrons": {"of_the_highest_filled_level": "Sn with 3 O has 35% (and gains 1.03 e)"}, "metals_about_the_emptied_site": "SnZn2"}, "end_over_the_start_eV": {"r²SCAN": 0.1, "HSE06": -0.02, "DD-PBE0": -0.08, "HISS": -0.32, "HSE06, relaxed": 0.0}, "barrier_eV": {"r²SCAN": 0.39, "HSE06": 0.62, "DD-PBE0": 0.72, "HISS": 0.85, "HSE06, relaxed": 0.66}, "barrier's_range_across_methods": {"eV": 0.47, "percent_of_their_mean": 72}, "zero-point_change_eV": -0.07, "rates": {"100 °C": {"prefactor_THz": 60.0, "log10_of_the_rate_per_second": {"DD-PBE0": 4.1, "HISS": 2.3}, "range_in_decades": 1.8}, "250 °C": {"prefactor_THz": 47.0, "log10_of_the_rate_per_second": {"DD-PBE0": 6.8, "HISS": 5.5}, "range_in_decades": 1.3}, "400 °C": {"prefactor_THz": 42.0, "log10_of_the_rate_per_second": {"DD-PBE0": 8.3, "HISS": 7.3}, "range_in_decades": 1.0}}, "notes": ["At the saddle, in r²SCAN, HSE06 and relaxed HSE06, the highest filled level lies over the conduction edge or within 0.3 eV of it, so in a larger cell the band may take its electrons.", "At the saddle, in HSE06, DD-PBE0 and HISS, two electrons are unpaired, though the structure was found without spin.", "At the saddle, the program warns of gap_may_close in relaxed HSE06."]}], "notes": ["The search went on past any minimum in which its electrons stayed on the same two metals, or in the same lone pair of a Sn, Sb or Ge, and counted that as its own site."]}], "note_on_the_runs": "A run of rough relaxations has up to four, with the time of all and the steps of the longest.", "run_times": ["rough r²SCAN relaxations of a search, in our DFT code, 23 runs (164 atoms): 80 to 1,985 s each on 4 vCPUs (AMD EPYC, Intel Xeon).", "rough r²SCAN bands, with their saddles and descents, in our DFT code, 145 runs (164 atoms): 113 to 7,604 s each on 4 vCPUs (AMD EPYC, Intel Xeon).", "r²SCAN saddle search and single point, in our DFT code, 4 runs (164 atoms): 238 to 827 s each on 8 vCPUs (AMD EPYC, Intel Xeon).", "single points in HSE06, DD-PBE0, HISS, with the search for lower states, in our DFT code, 8 runs (164 atoms): 40 to 259 s each on one H100.", "HSE06 saddle search and single point, in our DFT code, 4 runs (164 atoms): 28 to 38 s each on one H100.", "r²SCAN relaxation and single point, in our DFT code, 5 runs (164 atoms): 155 to 670 s each on 8 vCPUs (AMD EPYC, Intel Xeon).", "HSE06 relaxation and single point, in our DFT code, 4 runs (164 atoms): 22 to 46 s each on one H100.", "the whole cell's rough r²SCAN force constants, by finite differences, in our DFT code, 6 runs (164 atoms): 171 to 235 s each on one H100."]}